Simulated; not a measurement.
{"title": "Electromigration barriers: the Ca interstitial in CaSi2", "crystal": {"formula": "CaSi2", "structure": "space group R-3m", "space group": "R-3m (166)", "r²SCAN conventional cell's edges in Å, and its angles": [3.869, 3.869, 30.319, 90.0, 90.0, 120.0]}, "method": "Plane-wave PAW DFT in our DFT code, in a periodic cell of 96 sites, at the perfect crystal's lattice at 0 K, with no spin–orbit coupling or zero-point energy. The learned potential PET-MAD proposed the starting structures, and gives none of the values. Structures and vibrations are r²SCAN's, without spin, with 0.25 eV of Gaussian smearing and k-points about 0.23 Å⁻¹ apart. Energies are single points on an interpolated mesh that is three times as fine, extrapolated from 0.15 eV of smearing to none, each with a search for lower electronic and magnetic states at 0.41 Å⁻¹. PBEsol and RPBE take those structures, scaled to their own volumes of the crystal. The smooth cutoff's middle is 360 eV in r²SCAN and 360 eV in the others. Each energy is corrected to zero pressure, by r²SCAN's stress and bulk modulus. The vibrations of the saddle of hop 4 were run separately, in 5 minutes on an H100, and aren't among its listed runs.", "lab_check": "This method missed its lab check. The main method differed from the measured values of 12 energies of vacancies' formation and migration by 12% on average; 5 elements' activation energies of self-diffusion by 3% on average; 5 elements' diffusion coefficients at high temperatures by a factor of 6.9 on average (all too low); 7 tracers' activation energies in compounds by 27% on average (5 too high); and 4 tracers' diffusion coefficients in compounds by a factor of 110 on average (all too low). Those are in Al, Co, Cu, Mo, MoSi2, Ni2Si, Ni3Al, NiAl, TiAl and W, and we found no firm value for Ru, Rh or Ir. Only the compounds' tracers were outside our limits. Compounds were taken as exactly stoichiometric, though a slight excess of one element can move their energies by more than these misses.", "our_tests": "In r²SCAN, in five or six crystals of high symmetry, cells of over twice the size moved 24 single defects' formation energies by 2% on average (0.13 eV at most), and 10 vacancies' barriers by 2% (0.08 eV). One of those cells' 9 searches for an interstitial missed its lowest form, by 0.2 eV. Denser k-points moved such energies by under 1% on average, and prefactors by up to threefold. A second search, on another potential, repeated 20 of 20 defects' barriers, and VASP's single points differed on 13 by under 1% on average (0.04 eV at most). A search can still miss a lower form or route. ", "about": "As this defect travels it carries 1 Ca atom with it. A migration barrier is the highest saddle of the lowest route found on which the defect advances without end, over the lowest form that has the same atoms, which needn't lie on that route. How much it carries depends on its number too, so the activation energy adds its formation energy, with atoms taken from or given to the bulk. That is an effective energy at 300 °C, with the chemical potentials that the bulk's single defects set at the exact composition. Rates are from classical harmonic transition-state theory, with the forms in equilibrium with each other, and are poor for barriers under about 0.15 eV. All methods use r²SCAN's vibrations of all the free atoms, in which any mode under 1.0 THz counts as that, but for a saddle's unstable one. Diffusion is that of a walk on the listed hops. A hop with no prefactor of its own takes that of r²SCAN's limiting one, and a form with no vibrations of its own takes the entropy of r²SCAN's lowest. The walk's count of parallel paths can be threefold off. The temperatures stand for a working chip, an accelerated test and the hottest step in making its wiring, at zero pressure. The current's force isn't calculated here. Lengths are in Å, volumes in Å³, charges in e and moments in μB. Directions have three indices. Bader charges are rough, and are left out where the program found their basins unstable.", "search": {"about": "The potential tried the extra atom's hops, alone and in exchange with a neighbour. The defect could have at most two further misplaced atoms or empty sites, within about 5 Å. It sought no saddle over 7 eV. r²SCAN screened the likely hops by single points, and refined the lowest routes by climbing-image elastic bands.", "on the potential": {"forms": 14, "elastic bands": 475}, "in r²SCAN": {"single points": 21, "relaxations": 6, "elastic bands": 9}}, "effective formation energy of its lowest form, eV": {"r²SCAN": 3.96, "PBEsol": 3.61, "RPBE": 3.73, "spread": "0.35 eV, or 9% of their mean size"}, "supercell": [[0.0, -8.9353, 10.1064], [-7.7382, -4.4676, -10.1064], [7.7382, -4.4676, -10.1064]], "perfect crystal, in r²SCAN": {"Si": {"mean Bader charge": -0.68, "mean Bader volume": 25.48}, "Ca": {"mean Bader charge": 1.35, "mean Bader volume": 14.6}}, "forms, with energies over each method's lowest": [{"form": 1, "energy, eV": {"r²SCAN": 0.0, "PBEsol": 0.0, "RPBE": 0.0}, "in r²SCAN": {"parts": [{"part": "Ca interstitial", "neighbours": {"Si": "3 at 2.63, 3 at 2.97, 1 at 3.08", "Ca": "3 at 2.91"}, "Bader charge": 1.1, "Bader volume": 12.7}], "structure": {"elements, in order": "Si64Ca33", "positions": [[1.9306, -5.5867, -0.4027], [1.9163, -5.595, -9.759], [-5.8052, -10.0535, -5.5307], [0.0001, -2.2288, -0.3796], [0.0, -11.1629, 0.3933], [0.0001, -11.1103, -4.5798], [-0.0001, -11.2873, -15.6784], [5.8129, -12.2805, -0.3817], [-1.9311, -7.8164, 0.3932], [-1.9305, -7.8158, -4.5886], [-1.9888, -7.85, -15.63], [-1.9394, -10.0957, -10.459], [5.8248, -5.5685, -9.6793], [-1.914, -10.0583, 5.5389], [-1.9445, -10.0407, -5.5428], [3.8735, -8.9378, -0.3797], [3.8743, -8.9385, -9.7133], [-3.8182, -4.4971, -4.5797], [-3.9714, -13.344, -5.5718], [-3.909, -6.6839, -10.4588], [3.8934, -11.1589, 0.4274], [3.8745, -11.1481, -4.5676], [-3.8646, -6.7159, -5.5428], [-5.813, -12.2806, -0.3817], [1.9313, -7.8164, 0.3931], [1.9301, -7.816, -4.5887], [1.9893, -7.8497, -15.6303], [1.9391, -10.0956, -10.459], [-5.8246, -5.5686, -9.6791], [1.9138, -10.0582, 5.5389], [1.9449, -10.0409, -5.5429], [0.0001, -13.4137, -10.4882], [-0.0002, -4.4714, 0.3933], [0.0003, -4.4725, -4.5887], [-0.0004, -13.34, -5.5239], [-0.0003, -6.7016, -10.6663], [-0.0001, -15.6367, -9.6881], [0.0002, -6.7014, 5.5333], [-0.0001, -6.7014, -5.548], [-1.9698, -12.2602, -0.3524], [-1.9312, -12.3122, -9.6792], [5.7878, -7.833, -4.5676], [-1.9195, -3.3478, -5.5427], [-1.931, -5.5867, -0.4027], [-1.9165, -5.5949, -9.7583], [-2.1017, -14.4237, -4.6436], [5.8057, -10.0531, -5.5307], [-3.8733, -8.9378, -0.3796], [-3.8747, -8.9385, -9.7133], [3.8182, -4.4971, -4.5797], [3.9716, -13.3436, -5.5721], [3.9092, -6.6838, -10.4587], [-3.8935, -11.1589, 0.4273], [-3.8738, -11.1483, -4.5676], [3.8639, -6.7159, -5.5429], [1.9698, -12.2601, -0.3525], [1.9314, -12.3122, -9.6792], [-5.7882, -7.8334, -4.5676], [1.9198, -3.3476, -5.5429], [0.0001, -8.931, -0.4026], [-0.0001, -8.9145, -9.7584], [0.0005, -9.1281, -14.7504], [-0.0002, -8.9331, 4.5757], [2.1016, -14.4228, -4.6442], [-5.8113, -10.0567, -2.409], [1.9318, -14.5214, -7.6799], [0.0001, -11.1958, -12.4969], [0.0, -11.144, -7.6966], [-2.2356, -7.9919, -12.404], [-1.9345, -7.8183, -7.708], [-1.9586, -10.0144, -2.4134], [-1.9191, -10.0557, 2.406], [-3.8923, -13.3895, -2.3903], [-3.8472, -4.4803, -7.6965], [-3.8487, -6.7414, -2.4135], [3.874, -11.1539, -7.7004], [2.2354, -7.9917, -12.404], [1.9342, -7.8182, -7.7081], [1.9588, -10.0145, -2.4136], [1.9191, -10.0555, 2.4061], [-0.0001, -13.0557, -2.2977], [0.0001, -4.4679, -7.708], [-0.0001, -6.7015, -2.4291], [0.0001, -6.7014, 2.4194], [-1.8898, -3.3486, -2.4134], [5.7928, -7.8299, -7.7005], [5.8116, -10.0566, -2.409], [-1.9319, -14.5214, -7.6797], [3.8924, -13.3895, -2.3904], [3.8473, -4.4803, -7.6966], [3.8483, -6.7413, -2.4135], [-3.8738, -11.1541, -7.7004], [1.8898, -3.3486, -2.4135], [-5.793, -7.8302, -7.7004], [-0.0001, -8.9262, 7.6975], [0.0, -8.9321, -17.7863], [0.0005, -15.6367, -3.6357]]}}}, {"form": 2, "energy, eV": {"r²SCAN": 1.57, "PBEsol": 1.56, "RPBE": 1.44}, "in r²SCAN": {"parts": [{"part": "Ca interstitial", "neighbours": {"Si": "2 at 2.73, 3 at 2.78", "Ca": "3 at 2.79"}}]}}, {"form": 3, "energy, eV": {"r²SCAN": 2.7, "PBEsol": 2.68, "RPBE": 2.32}, "in r²SCAN": {"parts": [{"part": "Ca interstitial", "neighbours": {"Si": "1 at 2.60, 1 at 2.69, 2 at 2.89, 1 at 3.27", "Ca": "2 at 2.79"}}], "dumbbell": "Ca and Si share Si's site, 2.69 Å apart.", "other atoms far off any site, with that distance": [["Si", 1.27], ["Si", 0.64]]}}], "hops, with energies likewise": [{"hop": 1, "from form": 1, "to form": 1, "moves": ["Ca goes 2.84 Å along about ⟨001⟩"], "saddle, eV": {"r²SCAN": 0.78, "PBEsol": 0.69, "RPBE": 0.54}}, {"hop": 2, "from form": 1, "to form": 1, "moves": ["Ca goes 3.87 Å along about ⟨100⟩", "Si swings aside and back", "Si swings aside and back"], "saddle, eV": {"r²SCAN": 0.92, "PBEsol": 0.6, "RPBE": 0.53}, "r²SCAN Vineyard prefactor from form 1, THz": 66.0}, {"hop": 3, "from form": 2, "to form": 1, "moves": ["Ca goes 2.05 Å, from Ca's site to off the sites", "Ca goes 1.9 Å, from off the sites to Ca's site"], "saddle, eV": {"r²SCAN": 1.71, "PBEsol": 1.66, "RPBE": 1.55}}, {"hop": 4, "from form": 3, "to form": 1, "moves": ["Ca goes 2.01 Å, from Ca's site to off the sites", "Ca goes 1.91 Å, from off the sites to Ca's site", "Si goes 1.25 Å along about ⟨1-10⟩, from off the sites to Si's site"], "saddle, eV": {"r²SCAN": 2.7, "PBEsol": 2.7, "RPBE": 2.34}, "r²SCAN Vineyard prefactor from form 1, THz": 23.0, "note": "To within 0.15 Å, its saddle is also that of this hop in another orientation, and they share its rate in the diffusion."}, {"hop": 5, "from form": 3, "to form": 2, "moves": ["Ca goes 3.59 Å along about ⟨2-21⟩", "Si goes 0.74 Å along about ⟨-221⟩", "Si goes 1.29 Å, from off the sites to Si's site"], "saddle, eV": {"r²SCAN": 3.04, "PBEsol": 2.85, "RPBE": 2.36}, "r²SCAN Vineyard prefactor from form 1, THz": 40.0}], "directions": {"in the basal plane": {"the hops in one period of r²SCAN's route, each in some orientation and sense": [2], "limiting hop": {"r²SCAN": 2, "PBEsol": 2, "RPBE": 2}, "migration barrier, eV": {"r²SCAN": 0.92, "PBEsol": 0.6, "RPBE": 0.53, "spread": "0.39 eV, or 57% of their mean size"}, "activation energy, with its formation, eV": {"r²SCAN": 4.88, "PBEsol": 4.21, "RPBE": 4.26, "spread": "0.68 eV, or 15% of their mean size"}, "r²SCAN migration volume": 5.6, "rates": {"r²SCAN unstable mode, i THz": 0.4, "r²SCAN Vineyard prefactor from form 1, in the fixed cell, THz": 66.0, "prefactor with thermal expansion, as used, THz": 170.0, "log10 of the passages over one such saddle each way, per second, over the number of defects in the lowest form": {"100 °C": {"r²SCAN": 1.8, "PBEsol": 6.1, "RPBE": 7.0, "spread": 5.2}, "300 °C": {"r²SCAN": 6.1, "PBEsol": 9.0, "RPBE": 9.5, "spread": 3.4}, "400 °C": {"r²SCAN": 7.3, "PBEsol": 9.7, "RPBE": 10.2, "spread": 2.9}}}, "log10 of the defect's own diffusion coefficient at 300 °C, in cm²/s": {"r²SCAN": -8.5, "PBEsol": -5.7, "RPBE": -5.1}, "limiting saddle, in r²SCAN": {"moving atoms": [{"element": "Ca", "off the straight line": 1.4, "neighbours": {"Si": "2 at 2.75, 2 at 2.96, 2 at 3.21", "Ca": "2 at 3.15"}, "Bader charge": 1.24, "Bader volume": 15.5}, {"element": "Si", "off the straight line": 1.51, "neighbours": {"Si": "2 at 2.41, 1 at 2.69, 1 at 2.73", "Ca": "1 at 2.75, 2 at 2.81"}, "Bader charge": -0.91, "Bader volume": 25.5}, {"element": "Si", "off the straight line": 1.47, "neighbours": {"Si": "2 at 2.41, 1 at 2.69, 1 at 2.73", "Ca": "1 at 2.75, 2 at 2.81"}, "Bader charge": -0.91, "Bader volume": 25.5}], "structure": {"elements, in order": "Si64Ca33", "positions": [[1.9276, -5.5798, -0.3786], [1.9298, -5.592, -9.6464], [-5.8118, -10.0621, -5.5084], [-0.0157, -2.2353, -0.4174], [-0.0158, -11.1676, 0.4504], [-0.0085, -11.1866, -4.6268], [-0.0085, -11.1516, -15.5532], [5.8072, -12.2732, -0.3706], [-1.9157, -7.8229, 0.4089], [-1.8935, -7.8709, -4.5371], [-1.9325, -7.8159, -15.6189], [-1.9638, -10.0473, -10.4816], [5.7931, -5.5852, -9.7049], [-1.9562, -10.0506, 5.5516], [-1.9665, -10.0398, -5.5423], [3.8457, -8.9551, -0.4094], [3.8839, -8.9225, -9.6853], [-3.794, -4.5633, -4.4679], [-3.8698, -13.405, -5.5214], [-3.8675, -6.7037, -10.5208], [3.8707, -11.1668, 0.4473], [3.8894, -11.1199, -4.6174], [-3.8488, -6.7507, -5.4561], [-5.8084, -12.2786, -0.427], [1.9276, -7.8232, 0.4115], [1.9265, -7.8084, -4.565], [1.9439, -9.3367, -15.8944], [1.9369, -10.0672, -10.4359], [-5.8122, -5.581, -9.7791], [1.9294, -10.0492, 5.5375], [1.9274, -10.0251, -5.5543], [-0.0168, -13.3986, -10.5015], [0.0102, -4.4462, 0.442], [-0.0122, -4.4632, -4.5533], [-0.0299, -13.4106, -5.5991], [0.0013, -6.7065, -10.4596], [0.0013, -15.6316, -9.7203], [-0.0127, -6.7047, 5.5377], [-0.0127, -6.6982, -5.5047], [-1.9452, -12.2854, -0.3686], [-1.9638, -12.2909, -9.6984], [5.7717, -7.8308, -4.5312], [-1.9562, -3.3523, -5.5186], [-1.9157, -5.58, -0.376], [-1.9309, -5.5974, -9.7029], [-1.9325, -14.5222, -4.561], [5.8447, -9.9997, -5.5364], [-3.8543, -8.948, -0.3882], [-3.8925, -8.9155, -9.6641], [3.8684, -4.4655, -4.552], [3.9442, -13.3072, -5.6056], [3.8574, -6.694, -10.4715], [-3.8808, -11.1765, 0.398], [-3.8696, -11.1723, -4.5727], [3.8686, -6.6982, -5.5007], [1.926, -12.2896, -0.2944], [1.9369, -12.2709, -9.744], [-5.8108, -7.8454, -4.5192], [1.9294, -3.3537, -5.5045], [0.0102, -8.9567, -0.4091], [-0.0168, -8.9395, -9.6785], [-0.0298, -8.9276, -14.5809], [-0.0122, -8.9397, 4.5862], [1.9439, -13.0016, -4.2856], [-5.8078, -10.0593, -2.414], [1.9144, -14.3705, -7.9084], [-0.0298, -11.1895, -12.4839], [-0.0298, -11.1487, -7.696], [-1.931, -7.8112, -12.511], [-1.9438, -7.8151, -7.6399], [-1.9215, -10.0827, -2.4403], [-1.955, -10.0591, 2.4359], [-3.8759, -13.4038, -2.426], [-3.8248, -4.4976, -7.754], [-3.8397, -6.7549, -2.3687], [3.8985, -11.1156, -7.7048], [1.9144, -7.9676, -12.2716], [1.9304, -7.8112, -7.6594], [1.9254, -10.1911, -2.4821], [1.9276, -10.0576, 2.4465], [-0.039, -13.4086, -2.3337], [-0.0017, -4.4703, -7.6504], [0.011, -6.717, -2.4099], [0.0109, -6.6859, 2.4429], [-1.955, -3.3438, -2.4029], [5.8168, -7.7878, -7.6332], [5.7944, -10.0554, -2.4335], [-1.931, -14.527, -7.6689], [3.9133, -13.3729, -2.3195], [3.8623, -4.4668, -7.6475], [3.844, -6.7149, -2.4082], [-3.8942, -11.1557, -7.6653], [1.9277, -3.3453, -2.4136], [-5.8128, -7.6794, -7.5914], [-0.0017, -8.9326, 7.6833], [-0.039, -8.9295, -17.8462], [2.2084, -15.6368, -5.0369]]}}}, "along c": {"the hops in one period of r²SCAN's route, each in some orientation and sense": [5, 3, 1, 4], "limiting hop": {"r²SCAN": 5, "PBEsol": 5, "RPBE": 5}, "migration barrier, eV": {"r²SCAN": 3.04, "PBEsol": 2.85, "RPBE": 2.36, "spread": "0.68 eV, or 25% of their mean size"}, "activation energy, with its formation, eV": {"r²SCAN": 7.0, "PBEsol": 6.46, "RPBE": 6.09, "spread": "0.91 eV, or 14% of their mean size"}, "r²SCAN migration volume": 27.9, "rates": {"r²SCAN unstable mode, i THz": 0.8, "r²SCAN Vineyard prefactor from form 1, in the fixed cell, THz": 40.0, "prefactor with thermal expansion, as used, THz": 4000.0, "log10 of the passages over one such saddle each way, per second, over the number of defects in the lowest form": {"100 °C": {"r²SCAN": -25.4, "PBEsol": -22.9, "RPBE": -16.2, "spread": 9.2}, "300 °C": {"r²SCAN": -11.1, "PBEsol": -9.5, "RPBE": -5.1, "spread": 6.0}, "400 °C": {"r²SCAN": -7.1, "PBEsol": -5.8, "RPBE": -2.0, "spread": 5.1}}}, "log10 of the defect's own diffusion coefficient at 300 °C, in cm²/s": {"r²SCAN": -24.6, "PBEsol": -23.1, "RPBE": -19.5}, "limiting saddle, in r²SCAN": {"moving atoms": [{"element": "Ca", "off the straight line": 0.41, "neighbours": {"Si": "2 at 2.55, 2 at 2.94, 2 at 3.02", "Ca": "2 at 3.19"}, "Bader charge": 1.09, "Bader volume": 14.5}, {"element": "Si", "off the straight line": 1.26, "neighbours": {"Si": "2 at 2.35, 2 at 2.55", "Ca": "2 at 2.55"}, "Bader charge": -0.84, "Bader volume": 23.0}, {"element": "Si", "off the straight line": 0.19, "neighbours": {"Si": "2 at 2.38, 2 at 2.66", "Ca": "2 at 2.55"}, "Bader charge": -0.88, "Bader volume": 24.1}], "structure": {"elements, in order": "Si64Ca33", "positions": [[1.9276, -5.5804, -9.762], [1.944, -14.5253, -4.5757], [-5.8644, -10.0171, -5.5372], [0.1786, -2.2329, -0.6087], [-0.0035, -11.1984, 0.3948], [-0.0072, -11.1731, -4.5977], [0.0614, -11.1216, -15.5534], [5.8021, -12.3377, -0.3259], [-1.9509, -7.8679, 0.3954], [-1.9022, -7.8396, -4.593], [-1.8945, -7.8025, -15.6808], [-2.1356, -10.051, -10.5281], [5.895, -5.7426, -9.7139], [-1.9298, -10.0776, 5.5573], [-1.9415, -10.0607, -5.5598], [3.7677, -8.7607, -0.4221], [4.0512, -8.9353, -9.7139], [-3.8446, -4.4589, -4.5492], [-3.8651, -13.3926, -5.5598], [-3.8451, -6.6547, -10.492], [3.8828, -11.1121, 0.3173], [3.8412, -11.1977, -4.5339], [-3.824, -6.685, -5.4797], [-5.7863, -12.2636, -0.3958], [1.7776, -7.8269, 0.585], [1.9304, -7.872, -4.6573], [1.9562, -7.8257, -15.6251], [1.9785, -10.0251, -10.4324], [-5.7688, -5.5456, -9.7111], [1.9692, -10.0694, 5.5135], [1.941, -10.0946, -5.5743], [0.0107, -13.409, -10.4769], [-1.2432, -3.7502, 0.4873], [0.0652, -4.5052, -4.5937], [0.0087, -13.4079, -5.5402], [-0.0012, -6.7122, -10.5153], [0.0035, -15.6412, -9.7044], [0.0066, -6.7306, 5.5906], [0.0223, -6.7218, -5.5837], [-1.9308, -12.2881, -0.4174], [-1.9455, -12.2795, -9.7523], [5.9713, -7.9152, -4.5334], [-1.8924, -3.375, -5.5111], [-1.8464, -5.7398, -0.609], [-1.9107, -5.5667, -9.7117], [-1.9345, -14.5114, -4.5977], [5.7932, -10.129, -5.4468], [-3.8798, -8.9615, -0.3957], [-3.9403, -8.7954, -9.5221], [3.9136, -4.4369, -4.6574], [3.8863, -13.4179, -5.5186], [3.8765, -6.7057, -10.4874], [-3.859, -11.1749, 0.411], [-3.9015, -11.1504, -4.6159], [3.7812, -6.6506, -5.5891], [1.9434, -12.2793, -0.4089], [1.9402, -12.2869, -9.7042], [-5.775, -7.8095, -4.516], [1.9633, -3.3598, -5.5836], [-0.0285, -8.9793, -0.3856], [-0.0423, -8.9753, -9.7888], [0.0108, -8.8968, -14.6404], [0.0084, -8.9824, 4.6269], [3.0318, -6.2187, -0.6345], [-5.814, -10.0462, -2.4004], [1.9375, -14.5216, -7.6823], [0.0225, -11.1303, -12.4101], [-0.0116, -11.1793, -7.713], [-1.9144, -7.8021, -12.5317], [-1.8895, -7.8067, -7.6924], [-1.9445, -10.0571, -2.4421], [-1.9283, -10.0887, 2.4375], [-3.8698, -13.3917, -2.442], [-3.8342, -4.4548, -7.6688], [-3.8805, -6.7215, -2.4082], [3.8582, -11.1847, -7.6906], [1.9619, -7.8147, -12.5039], [1.9438, -7.8591, -7.8085], [1.9309, -10.0774, -2.4253], [1.9472, -10.0973, 2.4142], [0.0128, -13.4102, -2.4316], [0.0322, -4.4862, -7.7088], [0.1262, -6.8526, -2.5299], [-0.2021, -6.8435, 2.5985], [-1.8834, -3.3803, -2.444], [5.6425, -7.725, -7.2713], [5.7812, -10.091, -2.3034], [-1.9314, -14.5047, -7.7131], [3.8796, -13.4283, -2.3974], [3.9092, -4.455, -7.8086], [4.1487, -6.8619, -2.8373], [-3.8992, -11.1517, -7.7004], [2.1286, -3.3842, -2.5298], [-5.7815, -7.5723, -7.5083], [0.0116, -8.9155, 7.6985], [0.0081, -8.9179, -17.7972], [0.9616, -5.0228, 0.2545]]}}}}, "for reference, copper's vacancy, calculated alike": {"migration barrier, eV": {"r²SCAN": 0.81, "PBEsol": 0.82, "RPBE": 0.69}, "activation energy, with its formation, eV": {"r²SCAN": 1.96, "PBEsol": 2.07, "RPBE": 1.68}}, "doubts": ["Some of these results are doubtful; see the notes after them."], "notes_on_the_results": {"doubts": ["The potential's search left paths untried or unsettled that might be lower along c."]}, "run_times": ["r²SCAN relaxation of the crystal, and its stresses in each functional, in our DFT code (6 atoms): 189 s on 16 vCPUs (AMD EPYC).", "r²SCAN relaxation in our DFT code (96 atoms): 13 s on 16 vCPUs (AMD EPYC).", "r²SCAN single point, with a search for lower electronic states, in our DFT code (96 atoms): 115 s on 16 vCPUs (AMD EPYC).", "PBEsol single point, with a search for lower electronic states, in our DFT code (96 atoms): 64 s on 16 vCPUs (AMD EPYC).", "RPBE single point, with a search for lower electronic states, in our DFT code (96 atoms): 92 s on 16 vCPUs (AMD EPYC).", "r²SCAN vibrations in our DFT code, 5 runs (96 to 97 atoms): 14 to 202 s each on one H200.", "search for forms and paths on a learned potential (97 atoms): 2,727 s on 16 vCPUs (Intel Xeon).", "r²SCAN single points on proposed structures in our DFT code, 4 runs (97 atoms): 67 to 164 s each on 16 vCPUs (AMD EPYC).", "r²SCAN relaxation in our DFT code, 6 runs (97 atoms): 7 to 12 s each on one H200.", "r²SCAN climbing-image elastic band in our DFT code, 9 runs (97 atoms): 15 to 41 s each on one H200.", "r²SCAN single point, with a search for lower electronic states, in our DFT code, 8 runs (97 atoms): 11 to 19 s each on one H200.", "PBEsol single point, with a search for lower electronic states, in our DFT code, 8 runs (97 atoms): 10 to 15 s each on one H200.", "RPBE single point, with a search for lower electronic states, in our DFT code, 8 runs (97 atoms): 9 to 19 s each on one H200."]}